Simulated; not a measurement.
{"material": "P-1 Mg₂V₂O₇(001) on P6₃/mmc MoS₂(0001)", "family": "junctions of semiconductors and insulators", "design": {"substrate": "MoS2", "film": "Mg2V2O7", "fit": 1}, "method": "One abrupt interface between two stoichiometric slabs in vacuum, at 0 K, with the film strained to the substrate. Indices are on the axes of each space group's standard setting. Each crystal was relaxed beforehand in r²SCAN+rVV10 in VASP. The learned potential PET-MAD ranked its faces and endings, and with D3 chose the arrangement, and but for magnetic metals and some other magnets set the film's thinning and inner displacements and each slab's far face, which DFT holds as they are. r²SCAN+rVV10 in our DFT code (PAW, 480 eV, dipole correction) relaxed up to 6 Å on each side of the interface, and the same atoms of each slab alone, for up to three pairs of endings. The values are those of the pair with the highest work of separation less the cost of its two cuts, which is the potential's less what the bare slabs gain in DFT. Band edges are those of the unstrained bulk crystals in HSE06, plus any spin–orbit shift from r²SCAN in VASP, lined up by the atoms' potentials in each slab's middle, and followed to the interface along any field there.", "check_against_measurements": {"summary": "The valence offsets were compared with published measurements on 103 pairs, whatever face was measured, and the conduction offsets on 40, many of them derived from measured gaps. They were 0.91 and 0.93 eV off (root mean square). Half of the valence offsets were within 0.38 eV, but 19 missed by over 1 eV, and the worst by 3.9 eV. Sorted afterwards, those with a face that is said to be made neutral by a partly filled plane, or with a warning of a field, did no better than predicting no change, and those with a gap of over 6 eV were about 1.2 eV off. The work and the dipole are unchecked. About a fifth of the library was added after this comparison: most of its magnets, ordered alloys and semimetals, every crystal of over 24 atoms, and those with Pr, Nd or a noble gas.", "properties": {"valence offset": {"bar": "missed, with a mean error in a change of 0.92 eV, against a bar of 0.35 and 1.76 for predicting no change", "least_change_taken_as_resolved": "0.95 eV"}, "conduction offset": {"bar": "missed, with a mean error in a change of 0.70 eV, against a bar of 0.35 and 1.42 for predicting no change", "least_change_taken_as_resolved": "0.95 eV"}}}, "warnings": ["Nothing tests how far the two crystals would react in time, or whether this interface could be grown. Other faces, endings or oxygen contents can give very different values."], "substrate": {"formula": "MoS2", "space_group": "P6_3/mmc", "lattice_lengths_A": [3.175, 3.175, 12.402], "face": "(0001)", "cells_in_the_ending": 1, "outer_planes_before_relaxing": "S, Mo at 1.6 Å", "on_the_relaxed_bare_face": "each element's outermost atom lies at a depth of 0.0 Å for S and 1.6 Å for Mo", "hse06_gap_eV": 1.45, "r2scan_rvv10_gap_without_spin_orbit_coupling_eV": 1.01, "spin_orbit_coupling_included": true, "bare_ionisation_energy_eV": 5.73, "bare_electron_affinity_eV": 4.29}, "film": {"formula": "Mg2V2O7", "space_group": "P-1", "lattice_lengths_A": [4.923, 5.367, 10.513], "face": "(001)", "cells_in_the_ending": 1, "outer_planes_before_relaxing": "O₂, Mg at 0.4 Å, V at 0.9 Å, O₂ at 1.8 Å", "on_the_relaxed_bare_face": "each element's outermost atom lies at a depth of 0.0 Å for O, 0.6 Å for Mg and 1.0 Å for V", "note": "The lattice lengths are the unstrained crystal's, and the bare levels the strained film's.", "hse06_gap_eV": 4.22, "r2scan_rvv10_gap_without_spin_orbit_coupling_eV": 3.02, "spin_orbit_coupling_included": false, "bare_ionisation_energy_eV": 8.32, "bare_electron_affinity_eV": 4.1}, "fit": "3 cells of Mg₂V₂O₇(001) on 9 of MoS₂(0001), with [010] along [1-100], in 78.6 Å² and 240 atoms; the film is strained by +3.1% and −2.8% in the plane and +0.2% along its normal", "values": {"valence_offset_eV": -2.57, "conduction_offset_eV": 0.21, "work_of_separation_J_per_m2": 0.27, "shortest_distance_across_A": 2.83, "interface_dipole_eV": 0.02, "alignment": "straddling (type I), with the lower conduction edge in MoS₂ and the higher valence edge in MoS₂"}, "standard_errors": {}, "definitions": {"valence_offset_eV": "The film's valence edge less the substrate's.", "conduction_offset_eV": "The film's conduction edge less the substrate's.", "work_of_separation_J_per_m2": "The energy to part the interface into two relaxed slabs, with the film still strained.", "shortest_distance_across_A": "The shortest distance between an atom of the substrate and one of the film.", "interface_dipole_eV": "How far joining raises the film's levels against the substrate's, from where a common vacuum level puts them."}, "search": ["the learned potential PET-MAD, with D3's dispersion, relaxed 32 placings, and has a work of separation of 0.33 J/m² for this one", "MoS₂ ends, before relaxing and in one cell of its face, in S, Mo at 1.6 Å", "Mg₂V₂O₇ ends, before relaxing and in one cell of its face, in O₂, Mg at 0.4 Å, V at 0.9 Å, O₂ at 1.8 Å"], "other_endings": [], "bonding": "shortest distance across 2.83 Å (O–S, the film's atom first); contacts within 1.17 times their covalent radii and 0.7 Å of both atoms' shortest: none", "structure": {"cell_A": [[0.0, 5.499, 0.0], [-14.286, -2.749, 0.0], [0.0, 0.0, 57.6]], "symbols": "S Mo S S Mo S S Mo S S Mo S S Mo S S Mo S S Mo S S Mo S S Mo S S Mo S S Mo S S Mo S S Mo S S Mo S S Mo S S Mo S S Mo S S Mo S S Mo S S Mo S S Mo S S Mo S S Mo S S Mo S S Mo S S Mo S S Mo S S Mo S S Mo S S Mo S S Mo S S Mo S S Mo S S Mo S S Mo S S Mo S O O Mg V O O O V Mg O O O O Mg V O O O V Mg O O O O Mg V O O O V Mg O O O O Mg V O O O V Mg O O O O Mg V O O O V Mg O O O O Mg V O O O V Mg O O O O Mg V O O O V Mg O O O O Mg V O O O V Mg O O O O Mg V O O O V Mg O O O O Mg V O O O V Mg O O O O Mg V O O O V Mg O O O O Mg V O O O V Mg O O", "substrate_atoms": 108, "positions_from_the_learned_potential_A": [[-11.11, 0.92, 6.98], [-12.7, 1.83, 8.53], [-11.11, 0.92, 10.09], [-12.7, 1.83, 13.14], [-11.11, 0.92, 14.69], [-12.7, 1.83, 16.25], [-11.11, 0.92, 19.34], [-12.7, 1.83, 20.89], [-11.11, 0.92, 22.45], [-12.68, 1.85, 25.49], [-11.11, 0.94, 27.06], [-12.71, 1.86, 28.6], [-7.94, 0.92, 6.98], [-9.53, 1.83, 8.53], [-7.94, 0.92, 10.09], [-9.52, 1.83, 13.14], [-7.94, 0.92, 14.69], [-9.52, 1.83, 16.25], [-7.94, 0.92, 19.34], [-9.52, 1.83, 20.89], [-7.94, 0.92, 22.45], [-9.53, 1.85, 25.51], [-7.94, 0.93, 27.06], [-9.52, 1.84, 28.62], [-9.53, -1.83, 6.98], [-11.11, -0.92, 8.53], [-9.53, -1.83, 10.09], [-11.11, -0.92, 13.14], [-9.52, -1.83, 14.69], [-11.11, -0.92, 16.25], [-9.52, -1.83, 19.34], [-11.11, -0.92, 20.89], [-9.52, -1.83, 22.45], [-11.1, -0.9, 25.52], [-9.52, -1.83, 27.08], [-11.13, -0.89, 28.62], [-4.76, 0.92, 6.98], [-6.35, 1.83, 8.53], [-4.76, 0.92, 10.09], [-6.35, 1.83, 13.14], [-4.76, 0.92, 14.69], [-6.35, 1.83, 16.25], [-4.76, 0.92, 19.34], [-6.35, 1.83, 20.89], [-4.76, 0.92, 22.45], [-6.37, 1.84, 25.47], [-4.76, 0.92, 26.99], [-6.32, 1.84, 28.58], [-6.35, 3.67, 6.98], [-7.94, -0.92, 8.53], [-6.35, 3.67, 10.09], [-7.94, -0.92, 13.14], [-6.35, 3.67, 14.69], [-7.94, -0.92, 16.25], [-6.35, 3.67, 19.34], [-7.94, -0.92, 20.89], [-6.35, 3.67, 22.45], [-7.95, -0.9, 25.5], [-6.34, 3.67, 27.02], [-7.91, -0.91, 28.62], [-1.59, 0.92, 6.98], [-3.18, 1.83, 8.53], [-1.59, 0.92, 10.09], [-3.17, 1.83, 13.14], [-1.59, 0.92, 14.69], [-3.17, 1.83, 16.25], [-1.59, 0.92, 19.34], [-3.17, 1.83, 20.89], [-1.59, 0.92, 22.45], [-3.17, 1.83, 25.44], [-1.58, 0.92, 27.0], [-3.18, 1.84, 28.54], [-3.18, 3.67, 6.98], [-4.76, -0.92, 8.53], [-3.18, 3.67, 10.09], [-4.76, 4.58, 13.14], [-3.17, 3.67, 14.69], [-4.76, 4.58, 16.25], [-3.17, 3.67, 19.34], [-4.76, 4.58, 20.89], [-3.17, 3.67, 22.45], [-4.77, -0.92, 25.44], [-3.17, 3.67, 26.98], [-4.74, -0.91, 28.53], [-12.7, -1.83, 6.98], [-0.0, 1.83, 8.53], [-12.7, -1.83, 10.09], [-0.0, 1.83, 13.14], [-12.7, -1.83, 14.69], [-0.0, 1.83, 16.25], [-12.7, -1.83, 19.34], [-0.0, 1.83, 20.89], [-12.7, -1.83, 22.45], [-14.27, -0.9, 25.47], [-12.71, -1.82, 27.05], [-0.02, 1.85, 28.58], [-0.0, 3.67, 6.98], [-1.59, 4.58, 8.53], [-0.0, 3.67, 10.09], [-1.59, 4.58, 13.14], [-0.0, 3.67, 14.69], [-1.59, 4.58, 16.25], [-0.0, 3.67, 19.34], [-1.59, 4.58, 20.89], [-0.0, 3.67, 22.45], [-1.57, 4.59, 25.45], [-14.29, 0.93, 27.03], [-1.61, 4.59, 28.56], [-8.25, 3.45, 50.62], [-10.2, -0.08, 50.33], [-6.67, 2.36, 49.98], [-9.43, -1.4, 49.65], [-10.52, 2.9, 49.05], [-7.77, 1.44, 48.7], [-8.77, -1.02, 48.0], [-8.08, 0.53, 47.39], [-10.09, 3.2, 46.84], [-6.62, 0.2, 46.58], [-9.16, 1.43, 46.43], [-6.66, 3.05, 45.56], [-9.13, -1.17, 45.33], [-10.42, 0.4, 45.13], [-7.71, 3.87, 44.51], [-6.9, -0.15, 43.84], [-8.08, 2.87, 43.26], [-10.14, 0.85, 43.11], [-11.05, -0.38, 42.32], [-9.2, 2.12, 41.8], [-10.1, -1.57, 41.61], [-7.74, 0.74, 41.36], [-10.29, 0.86, 40.53], [-7.93, 3.18, 40.28], [-8.83, -0.52, 40.09], [-6.98, 1.98, 39.58], [-7.89, 0.75, 38.78], [-9.95, -1.27, 38.63], [-11.13, 1.75, 38.05], [-10.32, 3.23, 37.38], [-7.61, 1.2, 36.76], [-8.9, 2.79, 36.57], [-6.61, -0.54, 36.33], [-8.89, 0.17, 35.44], [-6.65, 2.32, 35.31], [-7.94, 3.9, 35.07], [-9.97, 1.06, 34.48], [-9.27, 2.61, 33.88], [-10.29, 0.15, 33.16], [-7.52, -1.29, 32.87], [-8.6, 3.01, 32.26], [-6.62, 0.17, 31.92], [-7.85, 1.68, 31.55], [-9.76, -1.85, 31.26], [-3.49, 4.37, 50.62], [-5.44, 0.84, 50.33], [-1.91, 3.28, 49.98], [-4.67, -0.48, 49.65], [-5.76, 3.82, 49.05], [-3.0, 2.36, 48.7], [-4.0, -0.1, 48.0], [-3.32, 1.44, 47.39], [-5.33, 4.12, 46.84], [-1.86, 1.12, 46.58], [-4.39, 2.35, 46.43], [-1.9, 3.97, 45.56], [-4.37, -0.26, 45.33], [-5.66, 1.32, 45.13], [-2.95, 4.79, 44.51], [-2.13, 0.77, 43.84], [-3.32, 3.79, 43.26], [-5.38, 1.77, 43.11], [-6.29, 0.53, 42.32], [-4.44, 3.04, 41.8], [-5.34, -0.66, 41.61], [-2.98, 1.65, 41.36], [-5.53, 1.78, 40.53], [-3.17, 4.09, 40.28], [-4.07, 0.39, 40.09], [-2.22, 2.9, 39.58], [-3.13, 1.66, 38.78], [-5.19, -0.36, 38.63], [-6.37, 2.66, 38.05], [-5.56, 4.14, 37.38], [-2.85, 2.12, 36.76], [-4.13, 3.71, 36.58], [-1.85, 0.39, 36.33], [-4.12, 1.09, 35.46], [-1.88, 3.23, 35.3], [-3.17, 4.83, 35.08], [-5.19, 2.0, 34.5], [-4.47, 3.55, 33.93], [-5.5, 1.12, 33.16], [-2.76, -0.34, 32.85], [-3.83, 3.94, 32.29], [-1.83, 1.1, 31.88], [-3.06, 2.64, 31.57], [-5.06, -0.95, 31.34], [-13.01, 2.53, 50.62], [-0.68, 1.76, 50.33], [-11.44, 1.45, 49.98], [-14.19, -2.32, 49.65], [-0.99, 4.74, 49.05], [-12.53, 0.53, 48.7], [-13.53, -1.94, 48.0], [-12.84, -0.39, 47.39], [-0.57, 5.04, 46.84], [-11.38, -0.71, 46.58], [-13.92, 0.52, 46.43], [-11.43, 2.14, 45.56], [-13.89, -2.09, 45.33], [-0.89, 2.24, 45.13], [-12.47, 2.95, 44.51], [-11.66, -1.07, 43.84], [-12.85, 1.95, 43.26], [-0.62, 2.69, 43.11], [-1.52, 1.45, 42.32], [-13.96, 1.21, 41.8], [-0.58, 0.26, 41.61], [-12.5, -0.18, 41.36], [-0.77, 2.7, 40.53], [-12.69, 2.26, 40.28], [-13.59, -1.44, 40.09], [-11.75, 1.07, 39.58], [-12.65, -0.17, 38.78], [-0.42, 0.56, 38.63], [-1.61, 3.58, 38.05], [-0.8, 5.06, 37.38], [-12.38, 0.28, 36.76], [-13.66, 1.88, 36.57], [-11.37, -1.45, 36.33], [-13.63, -0.74, 35.44], [-11.42, 1.4, 35.3], [-12.7, 2.99, 35.06], [-0.42, 2.92, 34.48], [-14.01, 1.73, 33.88], [-0.73, 2.02, 33.16], [-12.27, -2.21, 32.78], [-13.36, 2.09, 32.23], [-11.35, -0.75, 31.83], [-12.62, 0.75, 31.54], [-0.27, -0.01, 31.25]], "relaxed_positions_A": [[-11.11, 0.92, 6.98], [-12.7, 1.83, 8.53], [-11.11, 0.92, 10.09], [-12.7, 1.83, 13.14], [-11.11, 0.92, 14.69], [-12.7, 1.83, 16.25], [-11.11, 0.92, 19.34], [-12.7, 1.83, 20.89], [-11.11, 0.92, 22.45], [-12.68, 1.85, 25.52], [-11.11, 0.94, 27.09], [-12.72, 1.85, 28.63], [-7.94, 0.92, 6.98], [-9.53, 1.83, 8.53], [-7.94, 0.92, 10.09], [-9.52, 1.83, 13.14], [-7.94, 0.92, 14.69], [-9.52, 1.83, 16.25], [-7.94, 0.92, 19.34], [-9.52, 1.83, 20.89], [-7.94, 0.92, 22.45], [-9.53, 1.86, 25.55], [-7.94, 0.93, 27.09], [-9.52, 1.84, 28.66], [-9.53, -1.83, 6.98], [-11.11, -0.92, 8.53], [-9.53, -1.83, 10.09], [-11.11, -0.92, 13.14], [-9.52, -1.83, 14.69], [-11.11, -0.92, 16.25], [-9.52, -1.83, 19.34], [-11.11, -0.92, 20.89], [-9.52, -1.83, 22.45], [-11.1, -0.9, 25.55], [-9.52, -1.82, 27.12], [-11.13, -0.9, 28.65], [-4.76, 0.92, 6.98], [-6.35, 1.83, 8.53], [-4.76, 0.92, 10.09], [-6.35, 1.83, 13.14], [-4.76, 0.92, 14.69], [-6.35, 1.83, 16.25], [-4.76, 0.92, 19.34], [-6.35, 1.83, 20.89], [-4.76, 0.92, 22.45], [-6.37, 1.84, 25.5], [-4.76, 0.92, 27.01], [-6.32, 1.84, 28.61], [-6.35, 3.67, 6.98], [-7.94, -0.92, 8.53], [-6.35, 3.67, 10.09], [-7.94, -0.92, 13.14], [-6.35, 3.67, 14.69], [-7.94, -0.92, 16.25], [-6.35, 3.67, 19.34], [-7.94, -0.92, 20.89], [-6.35, 3.67, 22.45], [-7.96, -0.9, 25.53], [-6.34, 3.67, 27.05], [-7.9, -0.9, 28.65], [-1.59, 0.92, 6.98], [-3.18, 1.83, 8.53], [-1.59, 0.92, 10.09], [-3.17, 1.83, 13.14], [-1.59, 0.92, 14.69], [-3.17, 1.83, 16.25], [-1.59, 0.92, 19.34], [-3.17, 1.83, 20.89], [-1.59, 0.92, 22.45], [-3.17, 1.83, 25.46], [-1.59, 0.92, 27.03], [-3.18, 1.84, 28.57], [-3.18, 3.67, 6.98], [-4.76, -0.92, 8.53], [-3.18, 3.67, 10.09], [-4.76, 4.58, 13.14], [-3.17, 3.67, 14.69], [-4.76, 4.58, 16.25], [-3.17, 3.67, 19.34], [-4.76, 4.58, 20.89], [-3.17, 3.67, 22.45], [-4.78, -0.92, 25.46], [-3.17, 3.67, 27.01], [-4.74, -0.91, 28.55], [-12.7, -1.83, 6.98], [-0.0, 1.83, 8.53], [-12.7, -1.83, 10.09], [0.0, 1.83, 13.14], [-12.7, -1.83, 14.69], [0.0, 1.83, 16.25], [-12.7, -1.83, 19.34], [0.0, 1.83, 20.89], [-12.7, -1.83, 22.45], [-14.27, -0.9, 25.5], [-12.71, -1.82, 27.08], [-0.03, 1.85, 28.61], [-0.0, 3.67, 6.98], [-1.59, 4.58, 8.53], [-0.0, 3.67, 10.09], [-1.59, 4.58, 13.14], [0.0, 3.67, 14.69], [-1.59, 4.58, 16.25], [0.0, 3.67, 19.34], [-1.59, 4.58, 20.89], [0.0, 3.67, 22.45], [-1.57, 4.59, 25.47], [-14.29, 0.93, 27.06], [-1.61, 4.59, 28.59], [-8.25, 3.45, 50.64], [-10.2, -0.07, 50.35], [-6.68, 2.37, 50.0], [-9.44, -1.4, 49.66], [-10.52, 2.91, 49.06], [-7.77, 1.45, 48.72], [-8.77, -1.01, 48.02], [-8.08, 0.53, 47.41], [-10.1, 3.21, 46.86], [-6.63, 0.21, 46.6], [-9.16, 1.44, 46.45], [-6.67, 3.06, 45.58], [-9.14, -1.17, 45.35], [-10.42, 0.41, 45.15], [-7.71, 3.87, 44.53], [-6.9, -0.15, 43.86], [-8.09, 2.87, 43.28], [-10.15, 0.86, 43.13], [-11.05, -0.38, 42.33], [-9.2, 2.13, 41.82], [-10.1, -1.57, 41.63], [-7.75, 0.74, 41.37], [-10.29, 0.87, 40.55], [-7.94, 3.18, 40.3], [-8.84, -0.52, 40.1], [-6.99, 1.99, 39.59], [-7.9, 0.75, 38.79], [-9.95, -1.27, 38.65], [-11.14, 1.75, 38.06], [-10.33, 3.23, 37.4], [-7.62, 1.2, 36.78], [-8.91, 2.79, 36.58], [-6.62, -0.53, 36.35], [-8.89, 0.17, 35.47], [-6.66, 2.32, 35.33], [-7.94, 3.9, 35.08], [-9.97, 1.05, 34.5], [-9.27, 2.6, 33.91], [-10.29, 0.14, 33.19], [-7.51, -1.29, 32.91], [-8.59, 3.0, 32.29], [-6.62, 0.15, 31.93], [-7.84, 1.68, 31.59], [-9.75, -1.86, 31.29], [-3.49, 4.37, 50.64], [-5.44, 0.85, 50.35], [-1.92, 3.28, 50.0], [-4.67, -0.48, 49.66], [-5.76, 3.82, 49.06], [-3.01, 2.36, 48.72], [-4.01, -0.1, 48.02], [-3.32, 1.45, 47.41], [-5.34, 4.12, 46.86], [-1.86, 1.12, 46.6], [-4.4, 2.35, 46.45], [-1.91, 3.98, 45.58], [-4.37, -0.25, 45.35], [-5.66, 1.32, 45.15], [-2.95, 4.79, 44.53], [-2.14, 0.77, 43.86], [-3.33, 3.79, 43.28], [-5.38, 1.77, 43.13], [-6.29, 0.54, 42.33], [-4.44, 3.04, 41.82], [-5.34, -0.65, 41.63], [-2.99, 1.66, 41.37], [-5.53, 1.78, 40.55], [-3.17, 4.1, 40.3], [-4.07, 0.4, 40.1], [-2.23, 2.9, 39.59], [-3.13, 1.67, 38.79], [-5.19, -0.35, 38.65], [-6.38, 2.67, 38.06], [-5.57, 4.15, 37.4], [-2.86, 2.12, 36.78], [-4.14, 3.71, 36.59], [-1.85, 0.39, 36.35], [-4.13, 1.08, 35.49], [-1.89, 3.23, 35.32], [-3.17, 4.83, 35.09], [-5.2, 1.99, 34.53], [-4.47, 3.53, 33.95], [-5.51, 1.11, 33.19], [-2.75, -0.34, 32.88], [-3.82, 3.94, 32.31], [-1.82, 1.09, 31.9], [-3.05, 2.63, 31.6], [-5.06, -0.96, 31.36], [-13.02, 2.54, 50.64], [-0.68, 1.76, 50.35], [-11.44, 1.45, 50.0], [-14.2, -2.31, 49.66], [-1.0, 4.74, 49.06], [-12.53, 0.53, 48.72], [-13.53, -1.93, 48.02], [-12.85, -0.39, 47.41], [-0.57, 5.04, 46.86], [-11.39, -0.71, 46.6], [-13.92, 0.52, 46.45], [-11.43, 2.14, 45.58], [-13.9, -2.09, 45.35], [-0.9, 2.24, 45.15], [-12.47, 2.96, 44.53], [-11.66, -1.06, 43.86], [-12.85, 1.96, 43.28], [-0.62, 2.69, 43.13], [-1.53, 1.45, 42.33], [-13.97, 1.21, 41.82], [-0.58, 0.26, 41.63], [-12.51, -0.18, 41.37], [-0.77, 2.7, 40.55], [-12.7, 2.26, 40.3], [-13.6, -1.44, 40.1], [-11.75, 1.07, 39.59], [-12.66, -0.17, 38.79], [-0.43, 0.56, 38.65], [-1.61, 3.58, 38.06], [-0.81, 5.07, 37.4], [-12.38, 0.29, 36.78], [-13.67, 1.88, 36.58], [-11.38, -1.45, 36.35], [-13.64, -0.74, 35.47], [-11.42, 1.4, 35.32], [-12.7, 2.99, 35.07], [-0.43, 2.91, 34.51], [-14.01, 1.71, 33.9], [-0.73, 2.01, 33.19], [-12.26, -2.21, 32.83], [-13.35, 2.09, 32.26], [-11.35, -0.77, 31.84], [-12.6, 0.76, 31.57], [-0.25, -0.01, 31.28]], "largest_force_eV_per_A": 0.037}, "run_times": ["structure search with the learned potential PET-MAD and D3 (240 atoms): 495 s on 16 vCPUs (AMD EPYC).", "r²SCAN+rVV10 potentials and edges of a bulk crystal in our DFT code, 2 runs (6 to 22 atoms): 5 to 8 s each on 16 vCPUs (AMD EPYC, Intel Xeon).", "HSE06 band edges of a bulk crystal in our DFT code, 2 runs (6 to 22 atoms): 6 to 21 s each on 16 vCPUs (AMD EPYC, Intel Xeon).", "r²SCAN+rVV10 relaxation of a slab in our DFT code, 3 runs (108 to 240 atoms): 53 to 2,361 s each on 16 vCPUs (AMD EPYC, Intel Xeon).", "r²SCAN+rVV10 single point of a slab in our DFT code, 3 runs (108 to 240 atoms): 48 to 616 s each on 16 vCPUs (AMD EPYC, Intel Xeon)."]}